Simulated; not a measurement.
{"series": "Single impacts of O on bare TiN(100), along the normal, aimed at a point 0.1 Å from the highest Ti atom", "what_changes": "the impact's energy", "about": "These values are gathered from the members' own records, and the series may have further members that aren't given here. A pair of members is compared in the methods that have both. The methods disagree on it if two put it in opposite orders, each by more than any stated margin, and it's otherwise too close to tell if one is within that margin. Signs are counted likewise. A percentage is null where the mean size is within the margin. Agreement between methods doesn't show that they're right.", "quantities": [{"quantity": "the share of its energy that the projectile takes away, in %", "methods_and_checks": ["Each value is from one trajectory of a neutral atom into a slab at rest, by Born–Oppenheimer dynamics in VASP in the functional that is named. It hasn't been checked against measurements. The periodic cells are small, which can change what leaves and the damage. Such cells were tested against much larger ones with Ar, on a learned potential. Where either cell lost an atom off its top, both lost as many in about 70%. The counts of broken bonds differed by 28% of their mean. Bonds are judged by distance."], "members": [{"member": "5 eV", "note": "In r²SCAN: The O is reflected, and keeps 2.59 eV (51.9% of its energy). Nothing else leaves within 104 fs. No bond is left broken or new. Its own record lists a doubt.", "r²SCAN": 51.9}, {"member": "25 eV", "note": "In r²SCAN: The O is reflected, and keeps 10.31 eV (41.2% of its energy). Nothing else leaves within 169 fs. No bond is left broken or new. Its own record lists a doubt.", "r²SCAN": 41.2}]}, {"quantity": "the projectile's greatest depth beneath the host's highest atom, in Å", "methods_and_checks": ["Each value is from one trajectory of a neutral atom into a slab at rest, by Born–Oppenheimer dynamics in VASP in the functional that is named. It hasn't been checked against measurements."], "members": [{"member": "5 eV", "note": "Its own record lists a doubt.", "r²SCAN": -1.18}, {"member": "25 eV", "note": "Its own record lists a doubt.", "r²SCAN": -0.86}]}, {"quantity": "the greatest kinetic energy of any of the slab's atoms, in eV", "methods_and_checks": ["Each value is from one trajectory of a neutral atom into a slab at rest, by Born–Oppenheimer dynamics in VASP in the functional that is named. It hasn't been checked against measurements."], "members": [{"member": "5 eV", "note": "Its own record lists a doubt.", "r²SCAN": 2.97}, {"member": "25 eV", "note": "Its own record lists a doubt.", "r²SCAN": 14.38}]}, {"quantity": "the potential energy at the step with the greatest force on the projectile, in eV", "methods_and_checks": ["Single points in VASP on structures from one r²SCAN trajectory for each member, counted from the slab at rest and the projectile far away. All the methods share those structures, and what an impact leaves is partly chance, so their agreement doesn't make a jump between members a trend. No such energy has been checked against a measurement."], "members": [{"member": "5 eV", "note": "Its own record lists a doubt.", "r²SCAN": 4.37, "r²SCAN+rVV10": 4.3, "PBEsol": 4.03, "RPBE": 5.17}, {"member": "25 eV", "note": "Its own record lists a doubt.", "r²SCAN": 20.14, "r²SCAN+rVV10": 20.06, "PBEsol": 19.6, "RPBE": 21.01}], "agreement": {"margin": 0.2, "all methods": {"on_each_member's_sign": {"agree": 2, "disagree": 0}, "on_each_pair's_order": {"agree": 1, "disagree": 0}}, "r²SCAN+rVV10 against r²SCAN": {"on_each_member's_sign": {"agree": 2, "disagree": 0}, "on_each_pair's_order": {"agree": 1, "disagree": 0}, "mean_difference": -0.075, "mean_absolute_difference_as_percent_of_the_mean_size": 0.6, "mean_absolute_difference_in_changes_between_members_as_percent_of_their_mean_size": 0.1}, "PBEsol against r²SCAN": {"on_each_member's_sign": {"agree": 2, "disagree": 0}, "on_each_pair's_order": {"agree": 1, "disagree": 0}, "mean_difference": -0.44, "mean_absolute_difference_as_percent_of_the_mean_size": 3.6, "mean_absolute_difference_in_changes_between_members_as_percent_of_their_mean_size": 1.3}, "RPBE against r²SCAN": {"on_each_member's_sign": {"agree": 2, "disagree": 0}, "on_each_pair's_order": {"agree": 1, "disagree": 0}, "mean_difference": 0.835, "mean_absolute_difference_as_percent_of_the_mean_size": 6.8, "mean_absolute_difference_in_changes_between_members_as_percent_of_their_mean_size": 0.4}}}]}